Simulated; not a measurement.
{"material": "Im-3m Nb(110) on I-42d ZnGeAs₂(110)", "family": "metals on semiconductors and insulators", "design": {"substrate": "ZnGeAs2", "film": "Nb", "fit": 1}, "method": "One abrupt interface between two stoichiometric slabs in vacuum, at 0 K, with the film strained to the substrate. Indices are on the axes of each space group's standard setting. Each crystal was relaxed beforehand in r²SCAN+rVV10 in VASP. The learned potential PET-MAD ranked its faces and endings, and with D3 chose the arrangement, and but for magnetic metals and some other magnets set the film's thinning and inner displacements and each slab's far face, which DFT holds as they are. r²SCAN+rVV10 in our DFT code (PAW, 480 eV, dipole correction) relaxed up to 6 Å on each side of the interface, and the same atoms of each slab alone, for up to three pairs of endings. The values are those of the pair with the highest work of separation less the cost of its two cuts, which is the potential's less what the bare slabs gain in DFT. Band edges are those of the unstrained bulk crystals in HSE06, plus any spin–orbit shift from r²SCAN in VASP, lined up by the atoms' potentials in each slab's middle, and followed to the interface along any field there.", "check_against_measurements": {"summary": "The barriers were compared with published measurements on 249 pairs, whatever face was measured and with a pair's two barriers related by its measured gap, and were 0.45 eV off for electrons and 0.53 for holes (root mean square), with the largest misses on wide gaps. Their differences between two substrates under one metal beat predicting none, though for electrons only narrowly without the gaps of over 5 eV, but those between two metals on one substrate didn't: they were 0.44 eV off against 0.38, though 70% of those measured at 0.2 eV or more had the right sign. The works were compared with those of 62 pairs, mostly from liquid drops on ceramics or glass and then raised by 28% (the median by which the solid metals' calculated surface energies exceed their liquids' measured surface tensions), and were 0.76 J/m² too high on average, most of all on nitrides, SiC and diamond, and their differences were worse than predicting none (1.04 against 0.54 J/m²). The dipole is unchecked. Where two metals' barriers were calculated to differ by 0.65 eV or more, the measured difference was typically a third of that, so a ranking of metals is the calculation's, and may not hold in real contacts. The 25 electron barriers that were calculated at 0.6 eV or less, with 1.5 eV or more for holes, were 0.5 eV too low on average. About a fifth of the library was added after this comparison: most of its magnets, ordered alloys and semimetals, every crystal of over 24 atoms, and those with Pr, Nd or a noble gas. Eleven electron barriers with those metals, seven of them Cr's, were then 0.77 eV off, or 0.43 without Cr on BN, which was 2.2 eV too low. Three more were stopped unfinished.", "properties": {"electron barrier": {"bar": "missed, with an error in a change of substrate of 0.63 eV, against a bar of 0.40 and 1.31 for predicting no change", "least_change_taken_as_resolved": "0.65 eV"}, "hole barrier": {"bar": "missed, with an error in a change of substrate of 0.80 eV, against a bar of 0.40 and 1.71 for predicting no change", "least_change_taken_as_resolved": "0.8 eV"}}, "failed": {"a barrier's change between two metals on one substrate": "an error of 0.44 eV, against a bar of 0.40 and 0.38 for predicting no change", "work of separation": "an error in a change of 1.04 J/m², against a bar of 0.45 and 0.54 for predicting no change"}}, "known_limit": "Against measurements of liquid metals on crystals with a gap, this method's works of separation did worse than predicting no change. They are those of ideal, clean faces, and can be many times the measured ones, above all on diamond, SiC and nitrides. Our DFT code often warns that a k-mesh, which is shifted off Γ, lacks the crystal's symmetry. For 107 bulk crystals with that warning, the HSE06 gaps were within 0.1 eV of VASP's. Its effect on the slabs is untested.", "warnings": ["Nothing tests how far the two crystals would react in time, or whether this interface could be grown. Other faces, endings or oxygen contents can give very different values."], "caution": "Some of these results are doubtful; see the notes after them.", "substrate": {"formula": "ZnGeAs2", "space_group": "I-42d", "lattice_lengths_A": [5.655, 5.655, 11.166], "face": "(110)", "cells_in_the_ending": 1, "outer_planes_before_relaxing": "ZnGeAs₂, ZnGeAs₂ at 2.0 Å", "on_the_relaxed_bare_face": "each element's outermost atom lies at a depth of 0.0 Å for As, 0.8 Å for Zn and 0.8 Å for Ge", "hse06_gap_eV": 1.02, "r2scan_rvv10_gap_without_spin_orbit_coupling_eV": 0.65, "spin_orbit_coupling_included": true, "bare_ionisation_energy_eV": 5.14, "bare_electron_affinity_eV": 4.12}, "film": {"formula": "Nb", "space_group": "Im-3m", "lattice_lengths_A": [3.294, 3.294, 3.294], "face": "(110)", "cells_in_the_ending": 1, "outer_planes_before_relaxing": "Nb, Nb at 2.3 Å", "note": "The lattice lengths are the unstrained crystal's, and the bare levels the strained film's.", "bare_work_function_eV": 4.74}, "fit": "12 cells of Nb(110) on 2 of ZnGeAs₂(110), with [1-12] along [1-10], in 89.3 Å² and 156 atoms; the film is strained by −0.9% and −2.1% in the plane and +2.6% along its normal", "values": {"electron_barrier_eV": 0.53, "hole_barrier_eV": 0.49, "work_of_separation_J_per_m2": 2.8, "shortest_distance_across_A": 2.52, "interface_dipole_eV": 0.09}, "standard_errors": {}, "definitions": {"electron_barrier_eV": "The substrate's conduction edge less the Fermi level.", "hole_barrier_eV": "The Fermi level less the substrate's valence edge.", "work_of_separation_J_per_m2": "The energy to part the interface into two relaxed slabs, with the film still strained.", "shortest_distance_across_A": "The shortest distance between an atom of the substrate and one of the film.", "interface_dipole_eV": "How far joining raises the film's levels against the substrate's, from where a common vacuum level puts them."}, "search": ["the learned potential PET-MAD, with D3's dispersion, relaxed 32 placings, and has a work of separation of 2.72 J/m² for this one", "ZnGeAs₂ ends, before relaxing and in one cell of its face, in ZnGeAs₂, ZnGeAs₂ at 2.0 Å"], "other_endings": [], "bonding": "shortest distance across 2.52 Å (Nb–Ge, the film's atom first); contacts within 1.17 times their covalent radii and 0.7 Å of both atoms' shortest: Nb–Ge 7.8 per nm² at 2.52–3.11 Å, Nb–As 14.6 per nm² at 2.56–3.13 Å, Nb–Zn 7.8 per nm² at 2.73–3.19 Å", "structure": {"cell_A": [[4.657, 6.502, 0.0], [-9.078, 6.502, 0.0], [0.0, 0.0, 48.0]], "symbols": "As Zn Ge As As Zn Ge As As Zn Ge As As Zn Ge As As Zn Ge As As Zn Ge As As Zn Ge As As Zn Ge As As Zn Ge As As Zn Ge As As Zn Ge As As Zn Ge As As Zn Ge As As Zn Ge As As Zn Ge As As Zn Ge As As Zn Ge As As Zn Ge As As Zn Ge As As Zn Ge As As Zn Ge As As Zn Ge As As Zn Ge As As Zn Ge As Nb Nb Nb Nb Nb Nb Nb Nb Nb Nb Nb Nb Nb Nb Nb Nb Nb Nb Nb Nb Nb Nb Nb Nb Nb Nb Nb Nb Nb Nb Nb Nb Nb Nb Nb Nb Nb Nb Nb Nb Nb Nb Nb Nb Nb Nb Nb Nb Nb Nb Nb Nb Nb Nb Nb Nb Nb Nb Nb Nb", "substrate_atoms": 96, "positions_from_the_learned_potential_A": [[1.35, 3.98, 7.0], [-0.75, 3.07, 7.78], [-5.36, 6.15, 7.8], [-3.23, 7.16, 7.24], [-6.75, 7.35, 9.35], [2.26, 3.31, 9.23], [-9.04, 6.49, 9.33], [-4.47, 10.55, 9.37], [-3.32, 7.3, 11.36], [-5.63, 6.5, 11.37], [-1.12, 3.24, 11.36], [1.19, 4.05, 11.34], [-4.45, 10.56, 13.35], [-9.08, 6.5, 13.36], [-6.75, 9.75, 13.36], [-6.78, 7.32, 13.36], [1.2, 4.07, 15.35], [-1.11, 3.25, 15.36], [-5.64, 6.5, 15.36], [-3.35, 7.31, 15.36], [-6.78, 7.31, 17.35], [2.33, 3.25, 17.36], [-9.08, 6.5, 17.36], [-4.45, 10.57, 17.36], [-3.34, 7.32, 19.35], [1.22, 6.5, 19.35], [-1.11, 3.25, 19.35], [1.19, 4.06, 19.36], [-4.45, 10.56, 21.35], [0.0, 0.0, 21.35], [2.33, 3.25, 21.35], [-6.78, 7.32, 21.36], [1.2, 4.07, 23.35], [-1.11, 3.25, 23.35], [-5.64, 6.5, 23.35], [-3.35, 7.31, 23.36], [-6.77, 7.29, 25.38], [-6.72, 9.72, 25.32], [0.0, 0.01, 25.37], [-4.47, 10.58, 25.34], [-3.42, 7.31, 27.28], [1.34, 6.56, 27.31], [-1.03, 3.34, 27.27], [1.25, 4.15, 27.26], [-4.37, 11.09, 29.49], [0.63, 1.04, 29.4], [1.58, 3.72, 29.61], [-5.99, 6.56, 29.67], [-5.52, 3.98, 7.0], [-2.96, 9.57, 7.78], [1.51, 6.15, 7.8], [3.64, 7.16, 7.24], [0.11, 7.35, 9.35], [-4.6, 3.31, 9.23], [-2.17, 6.49, 9.33], [-2.26, 4.05, 9.37], [3.54, 7.3, 11.36], [1.24, 6.5, 11.37], [-3.33, 9.74, 11.36], [-1.02, 10.55, 11.34], [-2.24, 4.06, 13.35], [-2.21, 6.5, 13.36], [-4.54, 3.25, 13.36], [0.09, 7.32, 13.36], [-5.67, 4.07, 15.35], [-3.32, 9.75, 15.36], [1.22, 6.5, 15.36], [3.52, 7.31, 15.36], [0.09, 7.31, 17.35], [-4.54, 3.25, 17.36], [-2.21, 6.5, 17.36], [-2.24, 4.07, 17.36], [-1.13, 0.81, 19.35], [-5.64, 6.5, 19.35], [-3.32, 9.75, 19.35], [-1.02, 10.56, 19.36], [-2.24, 4.06, 21.35], [-2.21, 6.5, 21.35], [-4.54, 3.25, 21.35], [0.09, 7.32, 21.36], [-5.67, 4.07, 23.35], [-3.32, 9.75, 23.35], [1.22, 6.5, 23.35], [3.52, 7.31, 23.36], [0.13, 7.32, 25.34], [0.12, 9.72, 25.31], [-2.19, 6.53, 25.34], [-2.27, 4.1, 25.35], [-0.95, 0.89, 27.46], [-5.63, 6.28, 27.27], [-3.49, 9.82, 27.43], [-1.14, 10.36, 27.28], [-1.91, 3.78, 29.5], [-2.44, 6.55, 29.34], [-0.86, 9.47, 29.51], [0.3, 7.33, 29.38], [0.81, 6.12, 41.0], [2.35, 6.67, 38.72], [0.81, 6.13, 36.33], [2.32, 6.64, 33.91], [0.8, 5.97, 31.51], [3.08, 4.5, 41.0], [-4.46, 11.54, 38.72], [3.08, 4.5, 36.33], [-4.46, 11.53, 33.94], [3.11, 4.41, 31.55], [-0.78, 0.71, 41.0], [0.75, 1.25, 38.72], [-0.78, 0.71, 36.33], [0.71, 1.24, 33.92], [3.71, 7.13, 31.64], [0.02, 3.41, 41.0], [1.55, 3.96, 38.72], [0.02, 3.42, 36.33], [1.52, 3.91, 33.92], [-0.14, 3.31, 31.51], [-3.73, 9.37, 41.0], [-2.19, 9.92, 38.72], [-3.72, 9.38, 36.33], [-2.18, 9.94, 33.93], [-3.58, 9.43, 31.47], [-7.59, 5.58, 41.0], [-6.05, 6.13, 38.72], [-7.59, 5.58, 36.33], [-6.07, 6.19, 33.95], [-7.62, 5.61, 31.5], [-6.79, 8.29, 41.0], [-5.26, 8.83, 38.72], [-6.79, 8.29, 36.33], [-5.25, 8.86, 33.93], [-6.82, 8.31, 31.53], [-1.46, 7.75, 41.0], [0.08, 8.29, 38.72], [-1.46, 7.75, 36.33], [0.09, 8.3, 33.92], [-1.4, 7.72, 31.59], [-5.32, 3.96, 41.0], [-3.78, 4.5, 38.72], [-5.32, 3.96, 36.33], [-3.79, 4.52, 34.0], [-5.28, 4.17, 31.74], [-4.52, 6.66, 41.0], [-2.99, 7.21, 38.72], [-4.52, 6.67, 36.33], [-2.96, 7.24, 33.99], [-4.39, 6.83, 31.61], [-3.05, 2.33, 41.0], [-1.51, 2.87, 38.72], [-3.05, 2.33, 36.33], [-1.56, 2.85, 33.9], [-3.18, 2.35, 31.35], [-2.25, 5.04, 41.0], [-0.72, 5.58, 38.72], [-2.25, 5.04, 36.33], [-0.7, 5.57, 33.97], [-2.27, 5.09, 31.66]], "relaxed_positions_A": [[1.35, 3.98, 7.0], [-0.75, 3.07, 7.78], [-5.36, 6.15, 7.8], [-3.23, 7.16, 7.24], [-6.75, 7.35, 9.35], [2.26, 3.31, 9.23], [-9.04, 6.49, 9.33], [-4.47, 10.55, 9.37], [-3.32, 7.3, 11.36], [-5.63, 6.5, 11.37], [-1.12, 3.24, 11.36], [1.19, 4.05, 11.34], [-4.45, 10.56, 13.35], [-9.08, 6.5, 13.36], [-6.75, 9.75, 13.36], [-6.78, 7.32, 13.36], [1.2, 4.07, 15.35], [-1.11, 3.25, 15.36], [-5.64, 6.5, 15.36], [-3.35, 7.31, 15.36], [-6.78, 7.31, 17.35], [2.33, 3.25, 17.36], [-9.08, 6.5, 17.36], [-4.45, 10.57, 17.36], [-3.34, 7.32, 19.35], [1.22, 6.5, 19.35], [-1.11, 3.25, 19.35], [1.19, 4.06, 19.36], [-4.45, 10.56, 21.35], [0.0, 0.0, 21.35], [2.33, 3.25, 21.35], [-6.78, 7.32, 21.36], [1.2, 4.07, 23.35], [-1.11, 3.25, 23.35], [-5.64, 6.5, 23.35], [-3.35, 7.31, 23.36], [-6.77, 7.28, 25.38], [-6.7, 9.71, 25.31], [-0.0, 0.0, 25.37], [-4.45, 10.57, 25.37], [-3.41, 7.3, 27.32], [1.36, 6.54, 27.29], [-1.03, 3.34, 27.25], [1.26, 4.13, 27.27], [-4.38, 11.04, 29.5], [0.58, 1.04, 29.43], [1.54, 3.71, 29.62], [-6.04, 6.53, 29.69], [-5.52, 3.98, 7.0], [-2.96, 9.57, 7.78], [1.51, 6.15, 7.8], [3.64, 7.16, 7.24], [0.11, 7.35, 9.35], [-4.6, 3.31, 9.23], [-2.17, 6.49, 9.33], [-2.26, 4.05, 9.37], [3.54, 7.3, 11.36], [1.24, 6.5, 11.37], [-3.33, 9.74, 11.36], [-1.02, 10.55, 11.34], [-2.24, 4.06, 13.35], [-2.21, 6.5, 13.36], [-4.54, 3.25, 13.36], [0.09, 7.32, 13.36], [-5.67, 4.07, 15.35], [-3.32, 9.75, 15.36], [1.22, 6.5, 15.36], [3.52, 7.31, 15.36], [0.09, 7.31, 17.35], [-4.54, 3.25, 17.36], [-2.21, 6.5, 17.36], [-2.24, 4.07, 17.36], [-1.13, 0.81, 19.35], [-5.64, 6.5, 19.35], [-3.32, 9.75, 19.35], [-1.02, 10.56, 19.36], [-2.24, 4.06, 21.35], [-2.21, 6.5, 21.35], [-4.54, 3.25, 21.35], [0.09, 7.32, 21.36], [-5.67, 4.07, 23.35], [-3.32, 9.75, 23.35], [1.22, 6.5, 23.35], [3.52, 7.31, 23.36], [0.12, 7.3, 25.34], [0.12, 9.7, 25.29], [-2.21, 6.53, 25.35], [-2.28, 4.1, 25.33], [-0.96, 0.9, 27.46], [-5.64, 6.29, 27.29], [-3.44, 9.8, 27.46], [-1.1, 10.37, 27.28], [-1.87, 3.78, 29.51], [-2.41, 6.51, 29.35], [-0.6, 9.48, 29.45], [0.22, 7.23, 29.36], [0.77, 6.14, 41.0], [2.31, 6.69, 38.73], [0.78, 6.15, 36.34], [2.28, 6.64, 33.94], [0.79, 6.02, 31.57], [3.04, 4.52, 41.0], [-4.5, 11.56, 38.73], [3.05, 4.52, 36.34], [-4.5, 11.54, 33.96], [3.06, 4.44, 31.56], [-0.82, 0.72, 41.0], [0.72, 1.27, 38.73], [-0.81, 0.73, 36.34], [0.69, 1.27, 33.97], [3.73, 7.15, 31.74], [-0.02, 3.43, 41.0], [1.51, 3.98, 38.73], [-0.02, 3.44, 36.34], [1.5, 3.93, 33.94], [-0.17, 3.33, 31.53], [-3.77, 9.39, 41.0], [-2.23, 9.94, 38.73], [-3.76, 9.4, 36.34], [-2.2, 9.95, 33.98], [-3.66, 9.44, 31.56], [-7.63, 5.6, 41.0], [-6.09, 6.14, 38.73], [-7.62, 5.6, 36.34], [-6.1, 6.2, 33.98], [-7.68, 5.63, 31.53], [-6.83, 8.31, 41.0], [-5.3, 8.85, 38.73], [-6.83, 8.31, 36.34], [-5.28, 8.87, 33.98], [-6.85, 8.32, 31.55], [-1.5, 7.77, 41.0], [0.04, 8.31, 38.73], [-1.49, 7.77, 36.34], [0.06, 8.32, 33.89], [-1.44, 7.81, 31.57], [-5.36, 3.98, 41.0], [-3.82, 4.52, 38.73], [-5.35, 3.98, 36.34], [-3.83, 4.55, 33.99], [-5.36, 4.19, 31.66], [-4.56, 6.68, 41.0], [-3.03, 7.23, 38.73], [-4.56, 6.69, 36.34], [-3.0, 7.26, 33.98], [-4.4, 6.82, 31.64], [-3.09, 2.35, 41.0], [-1.55, 2.89, 38.73], [-3.08, 2.35, 36.34], [-1.57, 2.89, 33.91], [-3.19, 2.36, 31.35], [-2.29, 5.06, 41.0], [-0.76, 5.6, 38.73], [-2.29, 5.06, 36.34], [-0.75, 5.61, 33.96], [-2.32, 5.1, 31.69]], "largest_force_eV_per_A": 0.05}, "notes_on_the_results": {"warnings": ["The crystals have begun to react or mix, and the values include that. These atoms have lost at least half of their shortest bonds to their own crystal, and are bonded to the other: 1 Ge of ZnGeAs₂ (from As to Nb)."]}, "run_times": ["structure search with the learned potential PET-MAD and D3 (156 atoms): 228 s on 16 vCPUs (AMD EPYC).", "r²SCAN+rVV10 potentials and edges of a bulk crystal in our DFT code (8 atoms): 7 s on 16 vCPUs (Intel Xeon).", "HSE06 band edges of a bulk crystal in our DFT code (8 atoms): 28 s on 16 vCPUs (Intel Xeon).", "r²SCAN+rVV10 relaxation of a slab in our DFT code, 3 runs (60 to 156 atoms): 36 to 673 s each on 16 vCPUs (AMD EPYC).", "r²SCAN+rVV10 single point of a slab in our DFT code (156 atoms): 375 s on 60 vCPUs (Intel Xeon).", "r²SCAN+rVV10 single point of a slab in our DFT code, 2 runs (60 to 96 atoms): 52 to 295 s each on 16 vCPUs (AMD EPYC, Intel Xeon)."]}